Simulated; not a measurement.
{"material": "amorphous Si₅₇Ta₄₃ oxide", "family": "silicate, aluminate and oxynitride glasses", "design": {"Al": 0, "Mg": 0, "Sr": 0, "La": 0, "Y": 0, "Sc": 0, "Ta": 43, "Ti": 0, "nitrogen": 0}, "nominal_atomic_percent": {"Si": 17.73, "Ta": 13.38, "O": 68.9}, "method": "One small cell of this glass, which a learned potential quenched from the melt. r²SCAN in the DFT code relaxed the atoms without spin, in a cell whose volume the potential had set, and HSE06 was run on the result. A gap lies between a cell's highest filled and lowest empty levels at Γ, so tail and defect states count. The formation energy is from the elements' crystals and O₂ and N₂ molecules, with no correction. The quench is many orders of magnitude faster than any real melt's, and the glass has no hydrogen or pores, so a deposited film may be denser or lighter. This composition may crystallise or unmix when it is really melted.", "check_against_measurements": "None of these values has been checked against measurements.", "atoms_in_the_cell": {"O": 58, "Si": 14, "Ta": 12}, "shows_crystalline_order": false, "formation_energy_ev_per_atom": -2.94, "r2scan_gap_ev": 3.993, "hse06_gap_ev": 5.077, "relaxation": {"converged": true, "steps": 8, "energy_change_ev": -0.211, "largest_force_left_ev_per_angstrom": 0.031}, "structure_from_the_learned_potential": {"cubic_cell_side_angstrom": 11.02, "positions_angstrom": {"O": [[0.766, 10.274, 8.85], [9.216, 4.669, 0.967], [6.635, 6.448, 8.04], [8.627, 9.935, 2.019], [3.758, 7.796, 3.372], [5.328, 9.973, 9.25], [5.55, 5.305, 4.493], [9.021, 4.075, 9.44], [3.29, 9.472, 7.599], [10.924, 2.482, 8.748], [9.606, 10.929, 10.26], [3.642, 10.761, 2.627], [1.68, 0.224, 4.189], [4.554, 1.442, 10.355], [3.47, 3.239, 8.551], [1.863, 8.897, 5.405], [6.225, 3.602, 2.611], [7.134, 9.727, 4.356], [5.534, 7.583, 10.244], [8.417, 2.113, 2.303], [9.236, 4.456, 3.434], [7.213, 5.62, 10.498], [2.666, 5.723, 7.99], [2.1, 1.32, 9.602], [4.624, 5.642, 2.057], [1.912, 7.48, 9.834], [1.593, 9.395, 2.355], [0.035, 1.42, 2.872], [8.897, 7.46, 0.903], [0.384, 10.834, 6.412], [7.657, 9.102, 10.196], [0.682, 3.91, 2.44], [0.378, 5.286, 9.159], [10.947, 8.689, 0.141], [5.914, 10.083, 6.817], [2.875, 1.622, 1.357], [7.946, 5.044, 5.809], [2.546, 7.098, 1.233], [0.779, 7.598, 7.619], [5.647, 9.803, 0.742], [7.161, 6.043, 2.554], [9.977, 2.265, 5.261], [0.303, 4.951, 4.875], [4.873, 4.813, 6.926], [2.38, 5.625, 3.432], [10.143, 4.349, 7.129], [0.758, 0.073, 0.569], [4.528, 9.803, 4.833], [4.799, 5.229, 9.511], [8.881, 7.854, 3.643], [10.587, 2.309, 0.3], [5.963, 1.239, 1.664], [4.146, 0.843, 7.858], [3.103, 9.942, 0.098], [10.96, 6.405, 2.667], [7.258, 3.086, 0.196], [9.658, 10.344, 4.334], [6.072, 7.7, 5.657]], "Si": [[3.562, 1.734, 9.103], [8.52, 9.43, 3.575], [4.674, 10.334, 7.844], [6.044, 9.094, 10.372], [1.399, 6.477, 8.667], [3.925, 4.738, 8.242], [0.835, 5.244, 3.361], [3.349, 6.501, 2.492], [10.44, 4.034, 8.674], [5.955, 9.306, 5.389], [6.066, 6.23, 9.551], [5.889, 5.135, 2.934], [6.946, 2.498, 1.696], [8.162, 4.363, 10.752]], "Ta": [[2.93, 9.385, 3.937], [1.412, 9.371, 7.302], [0.25, 0.925, 9.868], [9.171, 9.387, 0.28], [9.028, 6.388, 2.372], [10.877, 0.618, 4.808], [10.105, 2.988, 1.903], [6.279, 5.881, 6.185], [4.477, 0.326, 0.903], [1.679, 0.457, 2.146], [1.817, 8.615, 0.364], [9.645, 4.165, 5.332]]}}, "structure_relaxed_by_dft": {"cubic_cell_side_angstrom": 11.02, "positions_angstrom": {"O": [[0.747, 10.313, 8.764], [9.203, 4.639, 1.021], [6.61, 6.483, 8.075], [8.618, 9.958, 1.956], [3.652, 7.766, 3.377], [5.343, 9.889, 9.171], [5.569, 5.384, 4.513], [9.018, 4.073, 9.486], [3.289, 9.502, 7.553], [10.927, 2.486, 8.803], [9.611, 10.94, 10.249], [3.64, 10.746, 2.609], [1.684, 0.197, 4.155], [4.584, 1.362, 10.36], [3.53, 3.232, 8.587], [1.823, 8.883, 5.387], [6.183, 3.605, 2.67], [7.108, 9.814, 4.295], [5.541, 7.573, 10.323], [8.402, 2.152, 2.337], [9.194, 4.516, 3.527], [7.226, 5.628, 10.525], [2.668, 5.682, 8.011], [2.12, 1.316, 9.576], [4.586, 5.63, 2.072], [1.94, 7.503, 9.804], [1.614, 9.374, 2.307], [0.04, 1.37, 2.826], [8.91, 7.468, 0.91], [0.369, 10.793, 6.349], [7.698, 9.049, 10.12], [0.606, 3.909, 2.519], [0.376, 5.297, 9.179], [10.943, 8.694, 0.092], [5.924, 10.161, 6.748], [2.882, 1.614, 1.34], [7.948, 5.052, 5.888], [2.489, 7.045, 1.223], [0.809, 7.572, 7.598], [5.736, 9.861, 0.679], [7.135, 6.026, 2.502], [10.036, 2.278, 5.209], [0.277, 5.006, 4.954], [4.907, 4.833, 6.947], [2.344, 5.57, 3.445], [10.133, 4.296, 7.168], [0.796, 0.053, 0.519], [4.512, 9.711, 4.815], [4.806, 5.241, 9.539], [8.812, 7.899, 3.62], [10.613, 2.3, 0.312], [5.944, 1.266, 1.719], [4.184, 0.859, 7.856], [3.139, 9.895, 0.129], [10.916, 6.406, 2.708], [7.226, 3.11, 0.239], [9.633, 10.368, 4.284], [6.196, 7.75, 5.674]], "Si": [[3.601, 1.718, 9.114], [8.489, 9.475, 3.519], [4.693, 10.35, 7.797], [6.083, 9.081, 10.333], [1.417, 6.462, 8.676], [3.959, 4.737, 8.262], [0.777, 5.255, 3.413], [3.286, 6.464, 2.494], [10.434, 4.039, 8.716], [5.98, 9.325, 5.36], [6.072, 6.24, 9.589], [5.864, 5.154, 2.954], [6.934, 2.53, 1.743], [8.154, 4.362, 10.795]], "Ta": [[2.897, 9.381, 3.932], [1.424, 9.349, 7.27], [0.274, 0.904, 9.858], [9.182, 9.378, 0.23], [8.992, 6.413, 2.387], [10.886, 0.606, 4.771], [10.098, 2.967, 1.902], [6.308, 5.91, 6.213], [4.518, 0.314, 0.934], [1.702, 0.455, 2.103], [1.826, 8.603, 0.369], [9.643, 4.163, 5.351]]}}, "run_times": ["a learned potential's quench at 7 K/ps in LAMMPS, 4 melts to a run, 4 runs (402 atoms): 2,607 to 3,327 s each on 4 vCPUs (AMD EPYC, Intel Xeon).", "a learned potential's quench of 6 small cells in LAMMPS (77 atoms): 157 s on 4 vCPUs (AMD EPYC).", "r²SCAN relaxation, 6 runs (77 to 84 atoms): 53 to 91 s each on 16 vCPUs (Intel Xeon).", "r²SCAN single point, 6 runs (77 to 84 atoms): 7 to 12 s each on 16 vCPUs (Intel Xeon).", "HSE06 single point, 6 runs (77 to 84 atoms): 22 to 38 s each on 16 vCPUs (Intel Xeon)."]}